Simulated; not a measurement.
{"subject": "Segregation of Pd to the Σ5 (210)[001] symmetric tilt boundary of Cu (fcc)", "series": ["Guests at the Σ5 (210)[001] symmetric tilt boundary of Cu (fcc), in which the guest changes", "Pd at the grain boundaries of Cu (fcc), in which the boundary changes", "Pd at the Σ5 (210)[001] symmetric tilt boundary of fcc metals, in which the host changes"], "method": "Plane-wave PAW r²SCAN, at a cutoff of 450 eV, with no spin–orbit coupling, zero-point energy or entropy. The periodic cell has 180 sites and one guest for every 0.86 nm² of the boundary, 8.8 Å from its images. Its size is fixed, and its second boundary, whose atoms are held, is 12.3 Å away. The learned potential PET-MAD proposed forms at the boundary from 20 starts. r²SCAN relaxed 6 of those forms, mostly the likeliest to be lowest. The perfect crystal, in a cell of 108 sites, was searched likewise. The starts had the guest both on sites and in holes, and an atom that it replaces goes to the perfect crystal. A guest beside a vacancy wasn't tried, and a large one may lie lower there. Relaxations ran to 0.015 eV/Å, looser than the program's default, on 4 k-points with a Gaussian smearing of 0.25 eV. Each energy is a single point on 27 k-points, at a smearing of 0.15 eV, with a search for lower electronic states, extrapolated to no smearing. In those the program solves a few k-points and interpolates to the rest, which isn't its default, and the search's trials take a coarser mesh. The other cells' meshes are about as dense. The other methods are such single points on r²SCAN's lowest structures, scaled to their own volume of Cu: PBEsol (360 eV, lengths × 0.9964) and RPBE (360 eV, lengths × 1.0269). Neighbours are an element's atoms up to 1.25 times as far as its nearest. A segregation energy is a form's energy less that of the guest's lowest form in the perfect crystal, so a negative one means that the boundary binds it. Whether the guest would dissolve or precipitate isn't tested.", "known_errors": "In our tests on 14 cases in metals, twice the area moved the lowest segregation energy by 0.04 eV on average (6% of the mean size, and at most 0.20 eV), and the change in the work of separation by 0.05 eV on average (5% of the mean size, and at most 0.39 eV). Harder searches on other potentials found a form over 0.05 eV lower, in the bulk or at the boundary, in none of 40 random cases, and on the faces in 1 of 40.", "lab_check": "This sort missed its lab check, of segregation energies in metals. Differences between guests' enthalpies in one metal were off by 0.43 eV, or 139% of their measured size. The median of three of our higher-energy boundaries stood for a polycrystal. Ours is the lowest site's energy at 0 K, while a measurement is made hot, and averages over many sites.", "clean_boundary": {"method": "r²SCAN", "crystal": "fcc", "sigma": 5, "disorientation_deg": 36.87, "energy_J_m2": 0.999, "excess_volume_A": 0.35, "work_of_separation_J_m2": 2.86, "roomiest_hole_radius_A": 2.02, "roomiest_hole_radius_in_the_bulk_A": 1.79, "repeat_in_coincidence_cells": 1, "found_by": "A search of 1,082 trials on interatomic potentials, ranked by the learned PET-MAD, varied the grains' slide, the boundary's number of atoms and its repeat, at the crystal's composition. r²SCAN relaxed the lowest candidates, and this is the lowest of those that ended soundly, or the simplest that ties with it."}, "in_the_perfect_crystal": [{"form": "in place of Cu", "r²SCAN": {"site_without_the_guest": {"neighbours": "12 Cu at a mean 2.53 Å", "Voronoi_volume_A3": 11.4}, "guest_to_neighbours_A": {"Cu": [2.57, 2.57, 2.57, 2.57, 2.57, 2.57, 2.57, 2.57, 2.57, 2.57, 2.57, 2.57]}, "guest_Voronoi_volume_A3": 12.0, "largest_move_of_the_host_A": 0.04, "guest_Bader_charge_e": -0.41}}], "at_the_boundary": [{"form": "in place of Cu, on the plane (the roomiest site)", "such_places_per_nm2": 7.0, "r²SCAN": {"site_without_the_guest": {"neighbours": "12 Cu at a mean 2.63 Å", "Voronoi_volume_A3": 13.3}, "guest_to_neighbours_A": {"Cu": [2.65, 2.65, 2.65, 2.65, 2.65, 2.65, 2.65, 2.65, 2.69, 2.69, 2.7, 2.7]}, "guest_Voronoi_volume_A3": 13.9, "largest_move_of_the_host_A": 0.08, "guest_Bader_charge_e": -0.35, "segregation_energy_eV": -0.35}}, {"form": "in place of Cu, 1.7 Å from the plane", "such_places_per_nm2": 13.99, "r²SCAN": {"site_without_the_guest": {"neighbours": "11 Cu at a mean 2.55 Å", "Voronoi_volume_A3": 12.5}, "guest_to_neighbours_A": {"Cu": [2.51, 2.51, 2.54, 2.62, 2.62, 2.62, 2.63, 2.63, 2.7, 2.7, 2.73]}, "guest_Voronoi_volume_A3": 13.4, "largest_move_of_the_host_A": 0.16, "guest_Bader_charge_e": -0.34, "segregation_energy_eV": -0.17}}, {"form": "in place of Cu, 3.4 Å from the plane (the tightest site)", "such_places_per_nm2": 13.99, "r²SCAN": {"site_without_the_guest": {"neighbours": "12 Cu at a mean 2.53 Å", "Voronoi_volume_A3": 11.4}, "guest_to_neighbours_A": {"Cu": [2.47, 2.55, 2.55, 2.55, 2.56, 2.56, 2.57, 2.58, 2.6, 2.6, 2.65, 2.65]}, "guest_Voronoi_volume_A3": 12.0, "largest_move_of_the_host_A": 0.09, "guest_Bader_charge_e": -0.41, "segregation_energy_eV": 0.01}}, {"form": "in place of Cu, 2.6 Å from the plane", "such_places_per_nm2": 13.99, "r²SCAN": {"site_without_the_guest": {"neighbours": "12 Cu at a mean 2.53 Å", "Voronoi_volume_A3": 11.5}, "guest_to_neighbours_A": {"Cu": [2.52, 2.52, 2.56, 2.57, 2.58, 2.58, 2.58, 2.61, 2.61, 2.61, 2.61, 2.66]}, "guest_Voronoi_volume_A3": 12.2, "largest_move_of_the_host_A": 0.09, "guest_Bader_charge_e": -0.41, "segregation_energy_eV": 0.01}}, {"form": "on a site of Cu, whose atom it has pushed into a hole, on the plane", "such_places_per_nm2": 7.0, "r²SCAN": {"site_without_the_guest": {"neighbours": "12 Cu at a mean 2.63 Å", "Voronoi_volume_A3": 13.3}, "guest_to_neighbours_A": {"Cu": [2.52, 2.62, 2.63, 2.63, 2.64, 2.64, 2.64, 2.71, 2.72, 2.77, 2.77, 2.77, 2.77]}, "guest_Voronoi_volume_A3": 13.4, "largest_move_of_the_host_but_for_the_pushed_atom_A": 0.42, "guest_Bader_charge_e": -0.35, "segregation_energy_eV": 0.05}}, {"form": "in place of Cu, 1.1 Å from the plane", "such_places_per_nm2": 13.99, "r²SCAN": {"site_without_the_guest": {"neighbours": "10 Cu at a mean 2.49 Å", "Voronoi_volume_A3": 11.8}, "guest_to_neighbours_A": {"Cu": [2.34, 2.51, 2.51, 2.51, 2.52, 2.52, 2.55, 2.68, 2.69, 2.69]}, "guest_Voronoi_volume_A3": 12.9, "largest_move_of_the_host_A": 0.15, "guest_Bader_charge_e": -0.43, "segregation_energy_eV": 0.11}}], "lowest_form": {"segregation_energy_eV": {"r²SCAN": -0.35, "PBEsol": -0.32, "RPBE": -0.25}, "agreement": "The methods agree on the sign. In r²SCAN, PBEsol and RPBE the boundary binds the guest. They span 0.10 eV, or 29% of the largest."}, "cohesion": {"method": "The cell is parted at the weakest cut that was found for the clean boundary (others may be as weak) by 13 Å of vacuum, with a dipole correction, and relaxed. The change in the work of separation is the guest's energy on the faces less that in its lowest form at the boundary (Rice and Wang's measure), so a positive one strengthens it and a negative one embrittles it. This is ideal brittle parting, with no plasticity, and it matters only as far as the guest gathers there. r²SCAN relaxed 7 of the potential's forms on the faces.", "lab_check": "This sort passed its lab check, of the sign of a guest's effect on cohesion in metals. Most of those measurements are loose, and the size of the change is unchecked.", "with_the_guest_in_its_lowest_form_on_or_just_under_either_face": {"form": "in place of Cu, 0.5 Å beneath the outermost plane of a face, though open to the vacuum", "r²SCAN": {"site_without_the_guest": {"neighbours": "9 Cu at a mean 2.51 Å"}, "guest_to_neighbours_A": {"Cu": [2.54, 2.55, 2.55, 2.58, 2.58, 2.61, 2.62, 2.62, 2.65]}, "largest_move_of_the_host_A": 0.11, "guest_Bader_charge_e": -0.38, "change_in_work_function_eV": 0.04, "segregation_energy_eV": -0.11}, "change_in_work_of_separation_eV_per_guest": {"r²SCAN": 0.24, "PBEsol": 0.26, "RPBE": 0.2}, "at_this_coverage": {"r²SCAN": {"J_m2": 0.04, "percent_of_the_clean_work": 1.6}}, "agreement": "The methods agree on the sign. In r²SCAN, PBEsol and RPBE it raises the work of separation of the boundary. They span 0.06 eV, or 23% of the largest."}, "with_the_guest_left_where_that_cut_finds_it": {"form": "in place of Cu, 0.2 Å beyond the outermost plane of a face", "r²SCAN": {"site_without_the_guest": {"neighbours": "6 Cu at a mean 2.46 Å"}, "guest_to_neighbours_A": {"Cu": [2.55, 2.55, 2.55, 2.55, 2.55, 2.58]}, "largest_move_of_the_host_A": 0.04, "guest_Bader_charge_e": -0.31, "change_in_work_function_eV": 0.03, "segregation_energy_eV": -0.06}, "change_in_work_of_separation_eV_per_guest": {"r²SCAN": 0.29, "PBEsol": 0.36, "RPBE": 0.25}, "at_this_coverage": {"r²SCAN": {"J_m2": 0.05, "percent_of_the_clean_work": 1.9}}, "agreement": "The methods agree on the sign. In r²SCAN, PBEsol and RPBE it raises the work of this parting, which isn't the easiest. They span 0.11 eV, or 31% of the largest."}}, "structure": {"about": "The lowest form at the boundary, relaxed in r²SCAN, in Å, from the guest outwards. The boundary is normal to z.", "cell": [[10.727, 0.0, 0.0], [3.576, 7.995, 0.0], [0.0, 0.0, 24.686]], "atoms": "Pd 0.00 0.00 0.00; Cu -1.81 1.56 -1.14; Cu 1.81 -0.86 1.73; Cu -1.81 -0.86 1.73; Cu -1.81 -0.86 -1.73; Cu -1.81 1.57 1.14; Cu 1.81 1.56 -1.14; Cu 1.82 -0.86 -1.73; Cu 1.81 1.56 1.14; Cu 0.00 0.72 -2.59; Cu 0.00 0.73 2.59; Cu 0.00 -2.45 1.14; Cu 0.00 -2.45 -1.14; Cu 0.00 3.13 -1.67; Cu 0.00 3.14 1.67; Cu -3.57 -0.01 0.00; Cu 3.58 -0.01 0.00; Cu 0.00 -1.65 3.41; Cu 0.00 -1.65 -3.41; Cu 1.79 -4.00 0.00; Cu 1.79 4.00 0.00; Cu -3.58 0.71 -2.58; Cu -3.58 0.71 2.58; Cu 3.59 0.71 2.57; Cu 3.59 0.71 -2.58; Cu 3.58 -2.44 1.13; Cu -3.58 -2.45 1.13; Cu 3.58 -2.45 -1.13; Cu -3.58 -2.45 -1.13; Cu -1.79 2.35 -3.41; Cu 1.80 2.35 -3.41; Cu -1.79 2.35 3.41; Cu 1.79 2.35 3.41; Cu 1.79 -3.29 2.57; Cu -1.79 -3.29 2.57; Cu -1.79 -0.07 -4.18; Cu -1.79 -0.06 4.17; Cu 1.79 -3.29 -2.57; Cu 1.79 -0.07 4.17; Cu -1.79 -3.30 -2.57; Cu 1.80 -0.07 -4.17; Cu -3.58 3.14 -1.69; Cu -3.58 3.15 1.69; Cu 3.59 3.14 -1.69; Cu 3.59 3.15 1.69; Cu 0.00 1.53 -4.98; Cu 0.00 1.53 4.98; Cu -3.58 -1.65 3.41; Cu -3.58 -1.66 -3.41; Cu 3.59 -1.65 3.41; Cu 3.59 -1.66 -3.41; Cu -5.36 -0.86 -1.68; Cu -5.36 -0.86 1.68; Cu 5.37 1.55 -1.13; Cu 5.37 1.55 1.13; Cu 0.00 3.92 -4.16; Cu 0.00 3.93 4.16; Cu -1.79 -2.47 4.97; Cu -1.79 -2.47 -4.97; Cu 1.79 -2.46 4.98; Cu 1.79 -2.47 -4.97; Cu 0.00 -0.86 -5.79; Cu 0.00 -0.86 5.79; Cu -3.57 1.53 -4.98; Cu -3.58 1.53 4.98; Cu 3.58 1.53 -4.98; Cu 3.58 1.53 4.98; Cu -5.37 -4.00 0.00; Cu -3.57 3.93 -4.17; Cu -3.57 3.93 4.17; Cu 3.58 3.93 -4.16; Cu 3.58 3.93 4.17; Cu 5.37 2.35 -3.41; Cu 5.37 2.35 3.41; Cu -5.36 -0.07 -4.17; Cu -5.36 -0.07 4.17; Cu -5.36 -3.29 2.57; Cu -5.36 -3.30 -2.57; Cu -1.78 3.13 -5.79; Cu 1.79 3.13 -5.79; Cu -1.78 3.14 5.79; Cu 1.79 3.14 5.79; Cu -1.78 0.73 -6.57; Cu -1.79 0.74 6.57; Cu 1.79 0.74 -6.57; Cu 1.79 0.74 6.57; Cu -3.57 -0.86 -5.79; Cu -3.57 -0.86 5.79; Cu 3.58 -0.86 5.79; Cu 3.58 -0.86 -5.79; Cu 0.00 -3.26 6.56; Cu 0.00 -3.26 -6.56; Cu -5.36 -2.47 4.98; Cu -5.36 -2.47 -4.98; Cu 0.00 2.34 -7.38; Cu 0.00 2.34 7.38; Cu -1.78 -1.66 -7.38; Cu -1.78 -1.66 7.38; Cu 1.79 -1.66 -7.38; Cu 1.79 -1.66 7.38; Cu -3.57 -3.26 6.56; Cu -3.57 -3.27 -6.56; Cu 3.58 -3.26 6.57; Cu 3.58 -3.26 -6.57; Cu 0.00 -0.06 -8.19; Cu 0.00 -0.06 8.19; Cu 5.37 3.14 -5.79; Cu 5.37 3.14 5.79; Cu 5.37 0.74 6.57; Cu 5.37 0.73 -6.57; Cu -3.57 2.34 -7.38; Cu -3.57 2.34 7.38; Cu 3.58 2.34 -7.38; Cu 3.58 2.34 7.38; Cu -3.57 -0.06 -8.19; Cu -3.57 -0.06 8.19; Cu 3.58 -0.06 -8.19; Cu 3.58 -0.06 8.19; Cu -1.78 1.52 -8.94; Cu -1.78 1.52 8.94; Cu 1.79 1.52 -8.94; Cu 1.79 1.52 8.94; Cu -1.78 3.94 -8.19; Cu -1.78 3.94 8.19; Cu 1.79 3.94 -8.19; Cu 1.79 3.94 8.19; Cu -5.36 -1.66 -7.38; Cu -5.36 -1.66 7.38; Cu 0.00 -2.47 -8.94; Cu 0.00 -2.48 8.94; Cu -3.57 -2.48 -8.94; Cu -3.57 -2.48 8.94; Cu 3.58 -2.48 -8.94; Cu 3.58 -2.48 8.94; Cu -1.78 -0.84 -9.78; Cu -1.78 -0.84 9.78; Cu 1.79 -0.84 -9.78; Cu 1.79 -0.84 9.78; Cu 0.01 3.16 -9.78; Cu 0.01 3.16 9.78; Cu 5.37 1.52 -8.94; Cu 5.37 1.52 8.94; Cu 5.37 3.94 -8.19; Cu 5.37 3.94 8.19; Cu 0.01 0.73 -10.67; Cu 0.01 0.73 10.67; Cu -3.57 3.16 -9.78; Cu -3.57 3.16 9.78; Cu 3.58 3.16 -9.78; Cu 3.58 3.16 9.78; Cu -5.36 -0.84 -9.78; Cu -5.36 -0.84 9.78; Cu -3.57 0.73 -10.67; Cu -3.57 0.73 10.67; Cu 3.58 0.73 -10.67; Cu 3.58 0.73 10.67; Cu -1.78 -3.27 -10.67; Cu -1.78 -3.27 10.67; Cu 1.79 -3.27 -10.67; Cu 1.79 -3.27 10.67; Cu 0.01 -1.68 -11.21; Cu 0.01 -1.68 11.21; Cu -1.78 2.32 -11.21; Cu -1.78 2.32 11.21; Cu 1.79 2.32 -11.21; Cu 1.79 2.32 11.21; Cu -3.57 -1.68 -11.21; Cu -3.57 -1.68 11.21; Cu 3.58 -1.68 -11.21; Cu 3.58 -1.68 11.21; Cu -5.36 -3.27 -10.67; Cu -5.36 -3.27 10.67; Cu -1.78 -0.14 -12.34; Cu 1.79 -0.14 -12.34; Cu 5.37 2.32 -11.21; Cu 5.37 2.32 11.21; Cu 0.01 3.86 -12.34; Cu -3.57 3.86 -12.34; Cu 3.58 3.86 -12.34; Cu -5.36 -0.14 -12.34"}, "run_times": ["relaxations with the learned potential PET-MAD, which propose the guest's sites, 3 runs (108 to 180 atoms): 128 to 250 s each on 16 vCPUs (AMD EPYC, Intel Xeon).", "r²SCAN relaxation, 5 runs (108 to 180 atoms): 95 to 581 s each on 8 vCPUs (AMD EPYC, Intel Xeon).", "r²SCAN single point, with a search for lower electronic states, in the DFT code, 8 runs (108 to 181 atoms): 354 to 5,189 s each on 16 vCPUs (AMD EPYC, Intel Xeon).", "PBEsol stresses of the perfect crystal, for its lattice, in the DFT code (1 atoms): 4 s on 16 vCPUs (AMD EPYC).", "PBEsol single point, with a search for lower electronic states, in the DFT code, 2 runs (108 atoms): 319 to 755 s each on 8 vCPUs (AMD EPYC, AMD EPYC 9755).", "RPBE stresses of the perfect crystal, for its lattice, in the DFT code (1 atoms): 5 s on 16 vCPUs (AMD EPYC).", "RPBE single point, with a search for lower electronic states, in the DFT code, 2 runs (108 atoms): 466 to 731 s each on 8 vCPUs (AMD EPYC, Intel Xeon).", "r²SCAN relaxation, 7 runs (180 to 181 atoms): 212 to 577 s each on 16 vCPUs (AMD EPYC 9755, Intel Xeon).", "r²SCAN single point, with a search for lower electronic states, in the DFT code (180 atoms): 73 s on one H200.", "PBEsol single point, with a search for lower electronic states, in the DFT code, 3 runs (180 atoms): 33 to 37 s each on one H100.", "PBEsol single point, with a search for lower electronic states, in the DFT code (180 atoms): 28 s on one H200.", "RPBE single point, with a search for lower electronic states, in the DFT code, 4 runs (180 atoms): 29 to 39 s each on one H100.", "r²SCAN relaxation (180 atoms): 21 s on one H200.", "r²SCAN relaxation, 8 runs (180 to 181 atoms): 13 to 22 s each on one H100.", "r²SCAN single point, with a search for lower electronic states, in the DFT code, 4 runs (180 atoms): 82 to 94 s each on one H100.", "PBEsol single point, with a search for lower electronic states, in the DFT code (180 atoms): 823 s on 16 vCPUs (AMD EPYC).", "RPBE single point, with a search for lower electronic states, in the DFT code (180 atoms): 585 s on 16 vCPUs (AMD EPYC)."]}